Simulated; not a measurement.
{"material": "Cmcm ZrSi₂(010) on F-43m HoAuSn(110)", "family": "metals on semiconductors and insulators", "design": {"substrate": "HoAuSn", "film": "ZrSi2", "fit": 1}, "method": "One abrupt interface between two stoichiometric slabs in vacuum, at 0 K, with the film strained to the substrate. Indices are on the axes of each space group's standard setting. Each crystal was relaxed beforehand in r²SCAN+rVV10 in VASP. The learned potential PET-MAD ranked its faces and endings, and with D3 chose the arrangement, and but for magnetic metals and some other magnets set the film's thinning and inner displacements and each slab's far face, which DFT holds as they are. r²SCAN+rVV10 in our DFT code (PAW, 480 eV, dipole correction) relaxed up to 6 Å on each side of the interface, and the same atoms of each slab alone, for up to three pairs of endings. The values are those of the pair with the highest work of separation less the cost of its two cuts, which is the potential's less what the bare slabs gain in DFT. Band edges are those of the unstrained bulk crystals in HSE06, plus any spin–orbit shift from r²SCAN in VASP, lined up by the atoms' potentials in each slab's middle, and followed to the interface along any field there.", "check_against_measurements": {"summary": "The barriers were compared with published measurements on 249 pairs, whatever face was measured and with a pair's two barriers related by its measured gap, and were 0.45 eV off for electrons and 0.53 for holes (root mean square), with the largest misses on wide gaps. Their differences between two substrates under one metal beat predicting none, though for electrons only narrowly without the gaps of over 5 eV, but those between two metals on one substrate didn't: they were 0.44 eV off against 0.38, though 70% of those measured at 0.2 eV or more had the right sign. The works were compared with those of 62 pairs, mostly from liquid drops on ceramics or glass and then raised by 28% (the median by which the solid metals' calculated surface energies exceed their liquids' measured surface tensions), and were 0.76 J/m² too high on average, most of all on nitrides, SiC and diamond, and their differences were worse than predicting none (1.04 against 0.54 J/m²). The dipole is unchecked. Where two metals' barriers were calculated to differ by 0.65 eV or more, the measured difference was typically a third of that, so a ranking of metals is the calculation's, and may not hold in real contacts. The 25 electron barriers that were calculated at 0.6 eV or less, with 1.5 eV or more for holes, were 0.5 eV too low on average. About a fifth of the library was added after this comparison: most of its magnets, ordered alloys and semimetals, every crystal of over 24 atoms, and those with Pr, Nd or a noble gas. Eleven electron barriers with those metals, seven of them Cr's, were then 0.77 eV off, or 0.43 without Cr on BN, which was 2.2 eV too low. Three more were stopped unfinished.", "properties": {"electron barrier": {"bar": "missed, with an error in a change of substrate of 0.63 eV, against a bar of 0.40 and 1.31 for predicting no change", "least_change_taken_as_resolved": "0.65 eV"}, "hole barrier": {"bar": "missed, with an error in a change of substrate of 0.80 eV, against a bar of 0.40 and 1.71 for predicting no change", "least_change_taken_as_resolved": "0.8 eV"}}, "failed": {"a barrier's change between two metals on one substrate": "an error of 0.44 eV, against a bar of 0.40 and 0.38 for predicting no change", "work of separation": "an error in a change of 1.04 J/m², against a bar of 0.45 and 0.54 for predicting no change"}}, "known_limit": "Against measurements of liquid metals on crystals with a gap, this method's works of separation did worse than predicting no change. They are those of ideal, clean faces, and can be many times the measured ones, above all on diamond, SiC and nitrides. Where our DFT code holds a lanthanide's 4f shell in the core, it uses pslibrary's PAW files with an added f projector. That projector was set by agreement with VASP, so a repeat in VASP isn't wholly independent.", "warnings": ["The 4f electrons of Ho are held in the core, as for a trivalent atom, by pslibrary's PAW files with an added f projector that was set by agreement with VASP.", "Nothing tests how far the two crystals would react in time, or whether this interface could be grown. Other faces, endings or oxygen contents can give very different values."], "caution": "Some of these results are doubtful; see the notes after them.", "substrate": {"formula": "HoAuSn", "space_group": "F-43m", "lattice_lengths_A": [6.638, 6.638, 6.638], "face": "(110)", "cells_in_the_ending": 1, "outer_planes_before_relaxing": "HoAuSn, HoAuSn at 2.3 Å", "on_the_relaxed_bare_face": "each element's outermost atom lies at a depth of 0.0 Å for Sn, 0.2 Å for Ho and 0.3 Å for Au", "hse06_gap_eV": 0.04, "r2scan_rvv10_gap_without_spin_orbit_coupling_eV": 0.12, "spin_orbit_coupling_included": true, "bare_ionisation_energy_eV": 3.95, "bare_electron_affinity_eV": 3.91}, "film": {"formula": "ZrSi2", "space_group": "Cmcm", "lattice_lengths_A": [3.682, 14.811, 3.664], "face": "(010)", "cells_in_the_ending": 1, "outer_planes_before_relaxing": "Si₂, Zr at 2.1 Å, Si at 2.9 Å", "on_the_relaxed_bare_face": "each element's outermost atom lies at a depth of 0.0 Å for Si and 2.3 Å for Zr", "note": "The lattice lengths are the unstrained crystal's, and the bare levels the strained film's.", "bare_work_function_eV": 5.45}, "fit": "9 cells of ZrSi₂(010) on 4 of HoAuSn(110), with [10-3] along [1-1-1], in 124.6 Å² and 228 atoms; the film is strained by +4.1% and −1.4% in the plane and −1.0% along its normal", "values": {"electron_barrier_eV": 0.05, "hole_barrier_eV": -0.01, "work_of_separation_J_per_m2": 2.53, "shortest_distance_across_A": 2.46, "interface_dipole_eV": 1.49}, "standard_errors": {"work_of_separation_J_per_m2": 0.06, "electron_barrier_eV": 0.21, "hole_barrier_eV": 0.21, "interface_dipole_eV": 1.05, "shortest_distance_across_A": 0.18}, "definitions": {"electron_barrier_eV": "The substrate's conduction edge less the Fermi level.", "hole_barrier_eV": "The Fermi level less the substrate's valence edge.", "work_of_separation_J_per_m2": "The energy to part the interface into two relaxed slabs, with the film still strained.", "shortest_distance_across_A": "The shortest distance between an atom of the substrate and one of the film.", "interface_dipole_eV": "How far joining raises the film's levels against the substrate's, from where a common vacuum level puts them.", "standard_errors": "Rough allowances for tied endings, a field in a slab, charge in r²SCAN's bands or a semimetal's gap on the k-mesh. They aren't statistical, and leave out the method's own error."}, "search": ["the learned potential PET-MAD, with D3's dispersion, relaxed 30 placings of 3 pairs of endings, and has a work of separation of 2.32 J/m² for this one", "HoAuSn ends, before relaxing and in one cell of its face, in HoAuSn, HoAuSn at 2.3 Å", "ZrSi₂ ends, before relaxing and in one cell of its face, in Si₂, Zr at 2.1 Å, Si at 2.9 Å", "the potential has no spin, and was given Y in place of Ho"], "other_endings": ["in the same DFT with ZrSi₂ ending in Zr, Si at 0.8 Å, Si at 2.3 Å, which ranks 0.13 J/m² behind: electron barrier 0.14 eV, hole barrier −0.10 eV, dipole −0.57 eV and work of separation 2.40 J/m², with a bare work function of 3.49 eV for ZrSi₂ and Zr–Sn nearest across (its joined cell's furthest atom, of Au, moved 0.32 Å; less sure, for charge in r²SCAN's own bands, a negative barrier and states deep in a bare slab's gap)", "in the same DFT with ZrSi₂ ending in Si, Zr at 0.8 Å, Si₂ at 2.9 Å, which ranks 0.28 J/m² behind: electron barrier 0.07 eV, hole barrier −0.03 eV, dipole +0.26 eV and work of separation 2.13 J/m², with a bare work function of 4.24 eV for ZrSi₂ and Si–Au nearest across (its joined cell's furthest atom, of Si, moved 0.83 Å; less sure, for charge in r²SCAN's own bands, a negative barrier and states deep in a bare slab's gap)", "another pair of endings ties with the first, in this ranking or in the potential's alone, so its values could have come first"], "bonding": "shortest distance across 2.46 Å (Si–Au, the film's atom first); contacts within 1.17 times their covalent radii and 0.7 Å of both atoms' shortest: Si–Au 7.2 per nm² at 2.46–2.89 Å, Si–Sn 3.2 per nm² at 2.63–2.91 Å, Si–Ho 11.2 per nm² at 2.72–3.38 Å", "structure": {"cell_A": [[9.387, 6.638, 0.0], [-9.387, 6.638, 0.0], [0.0, 0.0, 50.4]], "symbols": "Ho Au Sn Ho Au Sn Ho Au Sn Ho Au Sn Ho Au Sn Ho Au Sn Ho Au Sn Ho Au Sn Ho Au Sn Ho Au Sn Ho Au Sn Ho Au Sn Ho Au Sn Ho Au Sn Ho Au Sn Ho Au Sn Ho Au Sn Ho Au Sn Ho Au Sn Ho Au Sn Ho Au Sn Ho Au Sn Ho Au Sn Ho Au Sn Ho Au Sn Ho Au Sn Ho Au Sn Ho Au Sn Ho Au Sn Ho Au Sn Ho Au Sn Ho Au Sn Ho Au Sn Ho Au Sn Ho Au Sn Ho Au Sn Ho Au Sn Ho Au Sn Ho Au Sn Ho Au Sn Zr Si Si Zr Si Si Zr Si Si Zr Si Si Zr Si Si Zr Si Si Zr Si Si Zr Si Si Zr Si Si Zr Si Si Zr Si Si Zr Si Si Zr Si Si Zr Si Si Zr Si Si Zr Si Si Zr Si Si Zr Si Si Zr Si Si Zr Si Si Zr Si Si Zr Si Si Zr Si Si Zr Si Si Zr Si Si Zr Si Si Zr Si Si Zr Si Si Zr Si Si Zr Si Si Zr Si Si Zr Si Si Zr Si Si Zr Si Si Zr Si Si Zr Si Si", "substrate_atoms": 120, "positions_from_the_learned_potential_A": [[-2.35, 9.98, 7.34], [-4.69, 8.17, 7.32], [-2.35, 6.6, 7.13], [-4.69, 6.66, 9.66], [7.04, 5.0, 9.69], [4.69, 3.35, 9.67], [-2.35, 9.96, 12.05], [-4.69, 8.3, 12.05], [-2.35, 6.64, 12.05], [-4.69, 6.64, 14.4], [7.04, 4.98, 14.4], [4.69, 3.32, 14.4], [-2.35, 9.96, 16.75], [-4.69, 8.3, 16.75], [-2.35, 6.64, 16.75], [-4.69, 6.64, 19.09], [-2.35, 11.62, 19.09], [-4.69, 9.96, 19.09], [-2.35, 9.96, 21.44], [-4.69, 8.3, 21.44], [-2.35, 6.64, 21.44], [-4.69, 6.64, 23.79], [7.04, 4.98, 23.79], [4.69, 3.32, 23.79], [-2.35, 9.95, 26.08], [-4.7, 8.28, 26.09], [-2.35, 6.61, 26.21], [-4.78, 6.73, 28.55], [-2.34, 11.47, 28.58], [-4.63, 9.89, 28.45], [2.34, 3.34, 7.34], [-0.0, 1.53, 7.32], [-7.04, 6.6, 7.13], [0.0, 0.02, 9.66], [2.35, 5.0, 9.69], [-0.0, 3.35, 9.67], [2.35, 3.32, 12.05], [0.0, 1.66, 12.05], [-7.04, 6.64, 12.05], [0.0, 0.0, 14.4], [2.35, 4.98, 14.4], [-0.0, 3.32, 14.4], [2.35, 3.32, 16.75], [-0.0, 1.66, 16.75], [-7.04, 6.64, 16.75], [-0.0, 0.0, 19.09], [2.35, 4.98, 19.09], [-0.0, 3.32, 19.09], [2.35, 3.32, 21.44], [-0.0, 1.66, 21.44], [-7.04, 6.64, 21.44], [-0.0, 0.0, 23.79], [2.35, 4.98, 23.79], [0.0, 3.32, 23.79], [2.35, 3.35, 26.18], [0.01, 1.63, 26.15], [-7.06, 6.64, 26.2], [9.34, 6.64, 28.6], [2.44, 4.98, 28.63], [0.04, 3.38, 28.49], [2.34, 9.98, 7.34], [-0.0, 8.17, 7.32], [2.35, 6.6, 7.13], [0.0, 6.66, 9.66], [-7.04, 5.0, 9.69], [-0.0, 9.98, 9.67], [2.35, 9.96, 12.05], [0.0, 8.3, 12.05], [2.35, 6.64, 12.05], [0.0, 6.64, 14.4], [-7.04, 4.98, 14.4], [-0.0, 9.96, 14.4], [2.35, 9.96, 16.75], [0.0, 8.3, 16.75], [2.35, 6.64, 16.75], [-0.0, 6.64, 19.09], [2.35, 11.62, 19.09], [0.0, 9.96, 19.09], [2.35, 9.96, 21.44], [0.0, 8.3, 21.44], [2.35, 6.64, 21.44], [-0.0, 6.64, 23.79], [2.35, 11.62, 23.79], [0.0, 9.96, 23.79], [2.33, 10.07, 26.22], [0.02, 8.29, 26.11], [2.37, 6.64, 26.17], [0.02, 6.69, 28.52], [2.31, 11.22, 29.13], [-0.07, 9.89, 28.43], [-2.35, 3.34, 7.34], [4.69, 8.17, 7.32], [7.04, 6.6, 7.13], [4.69, 6.66, 9.66], [-2.35, 5.0, 9.69], [-4.69, 3.35, 9.67], [-2.35, 3.32, 12.05], [4.69, 8.3, 12.05], [7.04, 6.64, 12.05], [4.69, 6.64, 14.4], [-2.35, 4.98, 14.4], [-4.69, 3.32, 14.4], [-2.35, 3.32, 16.75], [4.69, 8.3, 16.75], [7.04, 6.64, 16.75], [4.69, 6.64, 19.09], [-2.35, 4.98, 19.09], [4.69, 9.96, 19.09], [-2.35, 3.32, 21.44], [4.69, 8.3, 21.44], [7.04, 6.64, 21.44], [4.69, 6.64, 23.79], [-2.35, 4.98, 23.79], [-4.69, 3.32, 23.79], [-2.33, 3.34, 26.18], [4.68, 8.31, 26.12], [7.04, 6.63, 26.18], [4.77, 6.68, 28.54], [-2.4, 4.86, 28.69], [-4.72, 3.38, 28.39], [-0.31, 13.03, 43.27], [-7.08, 6.76, 42.99], [1.26, 11.92, 41.28], [0.74, 1.23, 40.4], [-7.08, 6.76, 38.31], [-0.3, 13.03, 38.28], [1.26, 11.92, 36.17], [0.74, 1.23, 35.41], [2.81, 10.8, 33.84], [-7.08, 6.76, 33.17], [-5.62, 5.71, 31.07], [1.1, 12.14, 31.07], [2.82, 10.82, 43.27], [-3.96, 4.55, 42.99], [4.39, 9.71, 41.28], [-5.52, 5.65, 40.4], [-3.95, 4.55, 38.31], [2.83, 10.82, 38.28], [4.39, 9.71, 36.17], [-5.52, 5.65, 35.41], [5.95, 8.61, 33.84], [-3.97, 4.54, 33.05], [-2.41, 3.43, 30.96], [4.46, 9.53, 30.96], [5.95, 8.61, 43.27], [-0.83, 2.34, 42.99], [7.52, 7.5, 41.28], [-2.39, 3.44, 40.4], [-0.82, 2.34, 38.31], [5.96, 8.6, 38.28], [7.52, 7.5, 36.17], [-2.39, 3.44, 35.41], [-0.28, 13.02, 33.85], [-0.82, 2.35, 33.12], [0.79, 1.34, 31.02], [7.46, 7.6, 30.9], [-2.39, 10.08, 43.27], [0.22, 10.45, 42.99], [-0.83, 8.97, 41.28], [-1.35, 11.55, 40.4], [0.22, 10.45, 38.31], [-2.39, 10.08, 38.28], [-0.82, 8.97, 36.17], [-1.35, 11.55, 35.41], [0.72, 7.87, 33.85], [0.2, 10.42, 33.03], [1.77, 9.24, 30.94], [-0.88, 8.93, 30.86], [0.74, 7.87, 43.27], [3.35, 8.24, 42.99], [2.3, 6.76, 41.28], [1.78, 9.34, 40.4], [3.35, 8.24, 38.31], [0.74, 7.87, 38.28], [2.3, 6.76, 36.17], [1.78, 9.34, 35.41], [3.91, 5.64, 33.85], [3.33, 8.21, 33.1], [4.98, 7.08, 31.24], [2.22, 6.76, 30.82], [3.87, 5.66, 43.27], [6.47, 6.03, 42.99], [5.43, 4.55, 41.28], [4.91, 7.13, 40.4], [6.48, 6.02, 38.31], [3.87, 5.65, 38.28], [5.43, 4.55, 36.17], [4.91, 7.13, 35.41], [-2.38, 10.07, 33.85], [6.53, 6.03, 33.16], [-1.37, 11.7, 30.97], [5.48, 4.65, 30.94], [-4.48, 7.13, 43.27], [-1.87, 7.5, 42.99], [-2.91, 6.02, 41.28], [-3.43, 8.6, 40.4], [-1.87, 7.5, 38.31], [-4.47, 7.13, 38.28], [-2.91, 6.02, 36.17], [-3.43, 8.6, 35.41], [-1.35, 4.92, 33.85], [-1.9, 7.49, 33.1], [-0.28, 6.42, 31.23], [-2.98, 6.09, 30.87], [-1.35, 4.92, 43.27], [1.26, 5.29, 42.99], [0.22, 3.81, 41.28], [-0.3, 6.39, 40.4], [1.26, 5.29, 38.31], [-1.34, 4.92, 38.28], [0.22, 3.81, 36.17], [-0.3, 6.39, 35.41], [1.81, 2.71, 33.84], [1.31, 5.29, 33.13], [2.76, 4.1, 30.98], [0.16, 3.86, 31.08], [1.78, 2.71, 43.27], [-5.0, 9.71, 42.99], [-6.04, 8.24, 41.28], [2.82, 4.18, 40.4], [-5.0, 9.71, 38.31], [1.78, 2.7, 38.28], [-6.04, 8.24, 36.17], [2.83, 4.18, 35.41], [-4.48, 7.13, 33.84], [-4.97, 9.71, 33.01], [-3.48, 8.59, 30.81], [-6.12, 8.22, 30.9]], "relaxed_positions_A": [[-2.35, 9.98, 7.34], [-4.69, 8.17, 7.32], [-2.35, 6.6, 7.13], [-4.69, 6.66, 9.66], [7.04, 5.0, 9.69], [4.69, 3.35, 9.67], [-2.35, 9.96, 12.05], [-4.69, 8.3, 12.05], [-2.35, 6.64, 12.05], [-4.69, 6.64, 14.4], [7.04, 4.98, 14.4], [4.69, 3.32, 14.4], [-2.35, 9.96, 16.75], [-4.69, 8.3, 16.75], [-2.35, 6.64, 16.75], [-4.69, 6.64, 19.09], [-2.35, 11.62, 19.09], [-4.69, 9.96, 19.09], [-2.35, 9.96, 21.44], [-4.69, 8.3, 21.44], [-2.35, 6.64, 21.44], [-4.69, 6.64, 23.79], [7.04, 4.98, 23.79], [4.69, 3.32, 23.79], [-2.36, 9.93, 26.05], [-4.72, 8.3, 26.07], [-2.37, 6.63, 26.17], [-4.77, 6.81, 28.57], [-2.35, 11.54, 28.43], [-4.65, 9.95, 28.38], [2.34, 3.34, 7.34], [-0.0, 1.53, 7.32], [-7.04, 6.6, 7.13], [0.0, 0.02, 9.66], [2.35, 5.0, 9.69], [-0.0, 3.35, 9.67], [2.35, 3.32, 12.05], [0.0, 1.66, 12.05], [-7.04, 6.64, 12.05], [0.0, 0.0, 14.4], [2.35, 4.98, 14.4], [0.0, 3.32, 14.4], [2.35, 3.32, 16.75], [0.0, 1.66, 16.75], [-7.04, 6.64, 16.75], [0.0, 0.0, 19.09], [2.35, 4.98, 19.09], [0.0, 3.32, 19.09], [2.35, 3.32, 21.44], [0.0, 1.66, 21.44], [-7.04, 6.64, 21.44], [0.0, 0.0, 23.79], [2.35, 4.98, 23.79], [0.0, 3.32, 23.79], [2.32, 3.34, 26.15], [-0.01, 1.63, 26.14], [-7.06, 6.64, 26.2], [9.33, 6.66, 28.61], [2.39, 5.01, 28.54], [-0.03, 3.46, 28.42], [2.34, 9.98, 7.34], [-0.0, 8.17, 7.32], [2.35, 6.6, 7.13], [0.0, 6.66, 9.66], [-7.04, 5.0, 9.69], [-0.0, 9.98, 9.67], [2.35, 9.96, 12.05], [0.0, 8.3, 12.05], [2.35, 6.64, 12.05], [0.0, 6.64, 14.4], [-7.04, 4.98, 14.4], [0.0, 9.96, 14.4], [2.35, 9.96, 16.75], [0.0, 8.3, 16.75], [2.35, 6.64, 16.75], [0.0, 6.64, 19.09], [2.35, 11.62, 19.09], [0.0, 9.96, 19.09], [2.35, 9.96, 21.44], [0.0, 8.3, 21.44], [2.35, 6.64, 21.44], [0.0, 6.64, 23.79], [2.35, 11.62, 23.79], [0.0, 9.96, 23.79], [2.33, 10.05, 26.21], [0.02, 8.31, 26.08], [2.36, 6.65, 26.13], [0.0, 6.74, 28.47], [2.3, 11.25, 29.04], [-0.09, 9.93, 28.39], [-2.35, 3.34, 7.34], [4.69, 8.17, 7.32], [7.04, 6.6, 7.13], [4.69, 6.66, 9.66], [-2.35, 5.0, 9.69], [-4.69, 3.35, 9.67], [-2.35, 3.32, 12.05], [4.69, 8.3, 12.05], [7.04, 6.64, 12.05], [4.69, 6.64, 14.4], [-2.35, 4.98, 14.4], [-4.69, 3.32, 14.4], [-2.35, 3.32, 16.75], [4.69, 8.3, 16.75], [7.04, 6.64, 16.75], [4.69, 6.64, 19.09], [-2.35, 4.98, 19.09], [4.69, 9.96, 19.09], [-2.35, 3.32, 21.44], [4.69, 8.3, 21.44], [7.04, 6.64, 21.44], [4.69, 6.64, 23.79], [-2.35, 4.98, 23.79], [-4.69, 3.32, 23.79], [-2.35, 3.32, 26.14], [4.67, 8.31, 26.11], [7.04, 6.65, 26.15], [4.72, 6.6, 28.45], [-2.41, 4.96, 28.54], [-4.71, 3.39, 28.36], [-0.28, 12.99, 43.24], [-7.05, 6.72, 42.96], [1.29, 11.88, 41.25], [0.77, 1.18, 40.37], [-7.05, 6.72, 38.28], [-0.27, 12.98, 38.26], [1.29, 11.88, 36.14], [0.77, 1.18, 35.38], [2.84, 10.76, 33.8], [-7.06, 6.72, 33.14], [-5.62, 5.67, 31.01], [1.11, 12.09, 31.02], [2.85, 10.78, 43.24], [-3.92, 4.51, 42.96], [4.42, 9.67, 41.25], [-5.49, 5.61, 40.37], [-3.92, 4.51, 38.28], [2.86, 10.77, 38.26], [4.42, 9.67, 36.14], [-5.49, 5.61, 35.38], [5.99, 8.57, 33.81], [-3.94, 4.5, 33.03], [-2.36, 3.43, 30.93], [4.52, 9.49, 30.92], [5.98, 8.56, 43.24], [-0.79, 2.29, 42.96], [7.55, 7.46, 41.25], [-2.36, 3.4, 40.37], [-0.79, 2.29, 38.28], [5.99, 8.56, 38.26], [7.55, 7.45, 36.14], [-2.36, 3.4, 35.38], [-0.26, 12.98, 33.81], [-0.78, 2.31, 33.13], [0.82, 1.27, 31.01], [7.48, 7.59, 30.81], [-2.36, 10.04, 43.24], [0.25, 10.41, 42.96], [-0.79, 8.93, 41.25], [-1.32, 11.51, 40.37], [0.25, 10.41, 38.28], [-2.36, 10.03, 38.26], [-0.79, 8.93, 36.14], [-1.31, 11.51, 35.38], [0.77, 7.82, 33.82], [0.24, 10.36, 33.0], [1.86, 9.21, 30.91], [-0.88, 8.91, 30.81], [0.77, 7.82, 43.24], [3.38, 8.19, 42.96], [2.33, 6.72, 41.25], [1.81, 9.3, 40.37], [3.38, 8.19, 38.28], [0.77, 7.82, 38.26], [2.34, 6.72, 36.14], [1.82, 9.3, 35.38], [3.94, 5.59, 33.82], [3.4, 8.16, 33.07], [5.03, 7.07, 31.13], [2.23, 6.71, 30.72], [3.9, 5.61, 43.24], [6.51, 5.98, 42.96], [5.46, 4.5, 41.25], [4.94, 7.08, 40.37], [6.51, 5.98, 38.28], [3.9, 5.61, 38.26], [5.47, 4.5, 36.14], [4.94, 7.08, 35.38], [-2.35, 10.02, 33.8], [6.55, 5.98, 33.11], [-1.36, 11.65, 30.88], [5.52, 4.6, 30.87], [-4.45, 7.09, 43.24], [-1.84, 7.46, 42.96], [-2.88, 5.98, 41.25], [-3.4, 8.56, 40.37], [-1.84, 7.46, 38.28], [-4.44, 7.08, 38.26], [-2.88, 5.98, 36.14], [-3.4, 8.56, 35.38], [-1.32, 4.87, 33.82], [-1.85, 7.43, 33.08], [-0.28, 6.35, 31.15], [-2.96, 6.02, 30.81], [-1.32, 4.87, 43.24], [1.29, 5.24, 42.96], [0.25, 3.77, 41.25], [-0.27, 6.35, 40.37], [1.29, 5.24, 38.28], [-1.31, 4.87, 38.26], [0.25, 3.77, 36.14], [-0.27, 6.35, 35.38], [1.84, 2.67, 33.8], [1.32, 5.25, 33.08], [2.75, 4.07, 30.9], [0.21, 3.75, 31.03], [1.81, 2.66, 43.24], [-4.97, 9.67, 42.96], [-6.01, 8.19, 41.25], [2.86, 4.13, 40.37], [-4.96, 9.67, 38.28], [1.82, 2.66, 38.26], [-6.01, 8.19, 36.14], [2.86, 4.13, 35.38], [-4.45, 7.09, 33.8], [-4.94, 9.67, 32.97], [-3.4, 8.55, 30.79], [-6.12, 8.19, 30.82]], "largest_force_eV_per_A": 0.04}, "notes_on_the_results": {"warnings": ["Alone, the slab of HoAuSn has states deep in its gap, as a face that isn't fully reconstructed does. Its bare levels, the dipole and the work may therefore be far from a real surface's, and so may the line-up where the crystals hardly bond.", "r²SCAN all but closes HoAuSn's gap, so its edges are less sure.", "The Fermi level has reached r²SCAN's own conduction band, whose carriers hold it back, so the barriers are less sure. The edges are read just behind the relaxed atoms.", "A negative barrier's size isn't reliable, since the edges were corrected after the charge had settled, and the k-mesh misses the band's extremum. It means that there is little or no barrier, and that the other is about the gap."]}, "run_times": ["structure search with the learned potential PET-MAD and D3 (228 atoms): 281 s on 16 vCPUs (AMD EPYC).", "r²SCAN+rVV10 potentials and edges of a bulk crystal in our DFT code (3 atoms): 5 s on 16 vCPUs (AMD EPYC).", "HSE06 band edges of a bulk crystal in our DFT code (3 atoms): 20 s on 16 vCPUs (AMD EPYC).", "r²SCAN+rVV10 relaxation of a slab in our DFT code, 7 runs (108 to 228 atoms): 50 to 1,351 s each on 16 vCPUs (Intel Xeon).", "r²SCAN+rVV10 single point of a slab in our DFT code, 4 runs (120 to 228 atoms): 221 to 1,110 s each on 60 vCPUs (Intel Xeon).", "r²SCAN+rVV10 single point of a slab in our DFT code, 3 runs (108 atoms): 58 to 195 s each on 16 vCPUs (Intel Xeon)."]}